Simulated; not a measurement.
{"material": "R-3m PtCoO₂(01-12) on I-42d ZnSiAs₂(101)", "family": "metals on semiconductors and insulators", "design": {"substrate": "ZnSiAs2", "film": "PtCoO2", "fit": 1}, "method": "One abrupt interface between two stoichiometric slabs in vacuum, at 0 K, with the film strained to the substrate. Indices are on the axes of each space group's standard setting. Each crystal was relaxed beforehand in r²SCAN+rVV10 in VASP. The learned potential PET-MAD ranked its faces and endings, and with D3 chose the arrangement, and but for magnetic metals and some other magnets set the film's thinning and inner displacements and each slab's far face, which DFT holds as they are. r²SCAN+rVV10 in our DFT code (PAW, 480 eV, dipole correction) relaxed up to 6 Å on each side of the interface, and the same atoms of each slab alone, for up to three pairs of endings. The values are those of the pair with the highest work of separation less the cost of its two cuts, which is the potential's less what the bare slabs gain in DFT. Band edges are those of the unstrained bulk crystals in HSE06, plus any spin–orbit shift from r²SCAN in VASP, lined up by the atoms' potentials in each slab's middle, and followed to the interface along any field there.", "check_against_measurements": {"summary": "The barriers were compared with published measurements on 249 pairs, whatever face was measured and with a pair's two barriers related by its measured gap, and were 0.45 eV off for electrons and 0.53 for holes (root mean square), with the largest misses on wide gaps. Their differences between two substrates under one metal beat predicting none, though for electrons only narrowly without the gaps of over 5 eV, but those between two metals on one substrate didn't: they were 0.44 eV off against 0.38, though 70% of those measured at 0.2 eV or more had the right sign. The works were compared with those of 62 pairs, mostly from liquid drops on ceramics or glass and then raised by 28% (the median by which the solid metals' calculated surface energies exceed their liquids' measured surface tensions), and were 0.76 J/m² too high on average, most of all on nitrides, SiC and diamond, and their differences were worse than predicting none (1.04 against 0.54 J/m²). The dipole is unchecked. Where two metals' barriers were calculated to differ by 0.65 eV or more, the measured difference was typically a third of that, so a ranking of metals is the calculation's, and may not hold in real contacts. The 25 electron barriers that were calculated at 0.6 eV or less, with 1.5 eV or more for holes, were 0.5 eV too low on average. About a fifth of the library was added after this comparison: most of its magnets, ordered alloys and semimetals, every crystal of over 24 atoms, and those with Pr, Nd or a noble gas. Eleven electron barriers with those metals, seven of them Cr's, were then 0.77 eV off, or 0.43 without Cr on BN, which was 2.2 eV too low. Three more were stopped unfinished.", "properties": {"electron barrier": {"bar": "missed, with an error in a change of substrate of 0.63 eV, against a bar of 0.40 and 1.31 for predicting no change", "least_change_taken_as_resolved": "0.65 eV"}, "hole barrier": {"bar": "missed, with an error in a change of substrate of 0.80 eV, against a bar of 0.40 and 1.71 for predicting no change", "least_change_taken_as_resolved": "0.8 eV"}}, "failed": {"a barrier's change between two metals on one substrate": "an error of 0.44 eV, against a bar of 0.40 and 0.38 for predicting no change", "work of separation": "an error in a change of 1.04 J/m², against a bar of 0.45 and 0.54 for predicting no change"}}, "warnings": ["Nothing tests how far the two crystals would react in time, or whether this interface could be grown. Other faces, endings or oxygen contents can give very different values."], "caution": "Some of these results are doubtful; see the notes after them.", "substrate": {"formula": "ZnSiAs2", "space_group": "I-42d", "lattice_lengths_A": [5.592, 5.592, 10.902], "face": "(101)", "cells_in_the_ending": 2, "outer_planes_before_relaxing": "Zn, As at 0.6 Å, Zn at 1.2 Å, As₂ at 1.9 Å", "on_the_relaxed_bare_face": "each element's outermost atom lies at a depth of 0.0 Å for As, 0.5 Å for Zn and 2.0 Å for Si", "hse06_gap_eV": 1.69, "r2scan_rvv10_gap_without_spin_orbit_coupling_eV": 1.37, "spin_orbit_coupling_included": true, "bare_ionisation_energy_eV": 5.19, "bare_electron_affinity_eV": 3.5}, "film": {"formula": "PtCoO2", "space_group": "R-3m", "lattice_lengths_A": [2.815, 2.815, 17.819], "face": "(01-12)", "cells_in_the_ending": 1, "outer_planes_before_relaxing": "O, PtCo at 0.5 Å, O at 1.1 Å, O at 2.4 Å", "on_the_relaxed_bare_face": "each element's outermost atom lies at a depth of 0.0 Å for O, 0.5 Å for Co and 0.6 Å for Pt", "note": "The lattice lengths are the unstrained crystal's, and the bare levels the strained film's.", "bare_work_function_eV": 5.1}, "fit": "4 cells of PtCoO₂(01-12) on 2 of ZnSiAs₂(101), with [2-1-10] along [010], in 68.5 Å² and 160 atoms; the film is strained by −0.5% and −0.7% in the plane and +0.6% along its normal", "values": {"electron_barrier_eV": 1.14, "hole_barrier_eV": 0.56, "work_of_separation_J_per_m2": 1.3, "shortest_distance_across_A": 1.93, "interface_dipole_eV": 0.47}, "standard_errors": {}, "definitions": {"electron_barrier_eV": "The substrate's conduction edge less the Fermi level.", "hole_barrier_eV": "The Fermi level less the substrate's valence edge.", "work_of_separation_J_per_m2": "The energy to part the interface into two relaxed slabs, with the film still strained.", "shortest_distance_across_A": "The shortest distance between an atom of the substrate and one of the film.", "interface_dipole_eV": "How far joining raises the film's levels against the substrate's, from where a common vacuum level puts them."}, "search": ["the learned potential PET-MAD, with D3's dispersion, relaxed 32 placings, and has a work of separation of 1.33 J/m² for this one", "ZnSiAs₂(101) is made neutral by a partly filled outer plane, and ends, before relaxing and in 2 cells of its face, in Zn, As at 0.6 Å, Zn at 1.2 Å, As₂ at 1.9 Å", "PtCoO₂ ends, before relaxing and in one cell of its face, in O, PtCo at 0.5 Å, O at 1.1 Å, O at 2.4 Å"], "other_endings": [], "bonding": "shortest distance across 1.93 Å (O–Zn, the film's atom first); contacts within 1.17 times their covalent radii and 0.7 Å of both atoms' shortest: O–Zn 2.9 per nm² at 1.93–1.99 Å, Co–As 4.4 per nm² at 2.43–2.72 Å, Pt–As 2.9 per nm² at 2.49 Å, Pt–Si 1.5 per nm² at 2.49 Å", "structure": {"cell_A": [[5.592, 0.0, 0.0], [0.0, 12.252, 0.0], [0.0, 0.0, 50.4]], "symbols": "Zn As Zn As As Si Si As As Si Si As As Zn Zn As As Zn Zn As As Si Si As As Si Si As As Zn Zn As As Zn Zn As As Si Si As As Si Si As As Zn Zn As As Zn Zn As As Si Si As As Si Si As As Zn Zn As As Zn Zn As As Si Si As As Si Si As As Zn As Zn O Co Pt O O Co Pt O O Co Pt O O Co Pt O O Co Pt O O Co Pt O O Co Pt O O Co Pt O O Co Pt O O Co Pt O O Co Pt O O Co Pt O O Co Pt O O Co Pt O O Co Pt O O Co Pt O O Co Pt O O Co Pt O O Co Pt O O Co Pt O", "substrate_atoms": 80, "positions_from_the_learned_potential_A": [[0.09, 0.06, 7.58], [1.81, 1.49, 7.07], [0.43, 3.08, 8.3], [4.02, 11.01, 8.56], [1.57, 5.23, 8.47], [2.78, 0.74, 9.08], [0.32, 6.82, 9.6], [1.38, 8.84, 9.52], [4.14, 2.59, 9.76], [5.56, 10.58, 10.35], [2.82, 4.46, 10.33], [1.4, 0.14, 10.94], [4.14, 6.33, 10.97], [0.02, 2.03, 11.62], [2.72, 8.25, 11.55], [4.25, 10.02, 12.23], [1.48, 3.9, 12.21], [2.8, 11.87, 12.84], [5.59, 5.75, 12.84], [4.19, 1.5, 13.53], [1.4, 7.63, 13.53], [2.8, 3.32, 14.09], [5.59, 9.45, 14.09], [1.33, 11.3, 14.71], [4.12, 5.17, 14.71], [5.59, 0.9, 15.33], [2.8, 7.02, 15.33], [1.4, 2.71, 15.89], [4.19, 8.84, 15.89], [5.59, 4.6, 16.58], [2.8, 10.72, 16.58], [4.26, 0.32, 17.2], [1.47, 6.45, 17.2], [2.8, 2.17, 17.82], [5.59, 8.3, 17.82], [4.19, 4.05, 18.5], [1.4, 10.18, 18.5], [2.8, 5.87, 19.06], [5.59, 12.0, 19.06], [1.33, 1.6, 19.69], [4.12, 7.72, 19.69], [5.59, 3.45, 20.31], [2.8, 9.57, 20.31], [1.4, 5.27, 20.87], [4.19, 11.39, 20.87], [5.59, 7.15, 21.55], [2.8, 1.02, 21.55], [4.26, 2.87, 22.17], [1.47, 9.0, 22.17], [2.8, 4.72, 22.79], [5.59, 10.85, 22.79], [4.19, 6.61, 23.48], [1.4, 0.48, 23.48], [2.8, 8.42, 24.04], [5.59, 2.3, 24.04], [1.33, 4.15, 24.66], [4.12, 10.27, 24.66], [5.59, 6.0, 25.28], [2.8, 12.13, 25.28], [1.4, 7.82, 25.84], [4.19, 1.69, 25.84], [0.06, 9.74, 26.43], [2.73, 3.52, 26.6], [4.26, 5.34, 27.17], [1.43, 11.6, 27.13], [2.85, 7.24, 27.7], [0.05, 1.27, 27.78], [4.18, 9.22, 28.24], [1.52, 2.97, 28.72], [2.8, 11.01, 28.95], [0.0, 4.73, 29.05], [1.2, 6.72, 29.45], [4.03, 0.68, 29.55], [0.0, 8.65, 30.0], [2.84, 2.31, 30.84], [1.59, 10.2, 30.79], [4.3, 4.17, 30.95], [2.72, 5.98, 31.02], [4.22, 8.96, 31.82], [5.53, 11.95, 31.02], [2.88, 1.18, 43.33], [1.48, 2.25, 42.81], [2.88, 11.56, 42.76], [2.88, 3.48, 42.33], [1.48, 1.84, 41.01], [2.88, 2.98, 40.49], [1.48, 12.16, 40.44], [1.48, 4.11, 39.94], [2.88, 2.46, 38.66], [1.48, 3.6, 38.13], [2.88, 0.54, 38.13], [2.88, 4.74, 37.57], [1.49, 3.09, 36.31], [2.89, 4.22, 35.74], [1.49, 1.17, 35.77], [1.49, 11.51, 35.23], [2.89, 3.7, 33.87], [1.5, 11.01, 33.39], [2.85, 1.76, 33.21], [2.9, 12.06, 32.78], [2.88, 7.3, 43.33], [1.48, 8.38, 42.81], [2.88, 5.43, 42.76], [2.88, 9.6, 42.33], [1.48, 7.96, 41.01], [2.88, 9.11, 40.49], [1.48, 6.04, 40.44], [1.48, 10.24, 39.94], [2.88, 8.59, 38.66], [1.48, 9.73, 38.13], [2.88, 6.67, 38.13], [2.88, 10.87, 37.6], [1.48, 9.22, 36.32], [2.88, 10.37, 35.78], [1.48, 7.29, 35.8], [1.49, 5.37, 35.25], [2.85, 9.86, 34.0], [1.46, 4.9, 33.45], [2.82, 7.91, 33.52], [2.85, 6.02, 32.92], [0.08, 1.18, 43.33], [4.28, 2.25, 42.81], [0.08, 11.56, 42.76], [0.09, 3.48, 42.33], [4.28, 1.84, 41.01], [0.09, 2.98, 40.49], [4.28, 12.16, 40.44], [4.28, 4.11, 39.94], [0.09, 2.46, 38.66], [4.28, 3.6, 38.13], [0.09, 0.54, 38.13], [0.08, 4.74, 37.59], [4.27, 3.09, 36.3], [0.08, 4.23, 35.76], [4.25, 1.18, 35.76], [4.27, 11.52, 35.23], [0.08, 3.72, 33.93], [4.28, 10.94, 33.39], [0.06, 1.79, 33.48], [0.08, 12.13, 32.9], [0.08, 7.3, 43.33], [4.28, 8.38, 42.81], [0.08, 5.43, 42.76], [0.09, 9.6, 42.33], [4.28, 7.96, 41.01], [0.09, 9.11, 40.49], [4.28, 6.04, 40.44], [4.28, 10.24, 39.94], [0.09, 8.59, 38.66], [4.28, 9.73, 38.13], [0.09, 6.67, 38.13], [0.09, 10.87, 37.6], [4.28, 9.22, 36.32], [0.09, 10.37, 35.78], [4.28, 7.28, 35.83], [4.28, 5.37, 35.22], [0.12, 9.86, 34.0], [4.31, 4.89, 33.35], [0.12, 7.9, 33.49], [0.13, 6.02, 32.87]], "relaxed_positions_A": [[0.09, 0.06, 7.58], [1.81, 1.49, 7.07], [0.43, 3.08, 8.3], [4.02, 11.01, 8.56], [1.57, 5.23, 8.47], [2.78, 0.74, 9.08], [0.32, 6.82, 9.6], [1.38, 8.84, 9.52], [4.14, 2.59, 9.76], [5.56, 10.58, 10.35], [2.82, 4.46, 10.33], [1.4, 0.14, 10.94], [4.14, 6.33, 10.97], [0.02, 2.03, 11.62], [2.72, 8.25, 11.55], [4.25, 10.02, 12.23], [1.48, 3.9, 12.21], [2.8, 11.87, 12.84], [5.59, 5.75, 12.84], [4.19, 1.5, 13.53], [1.4, 7.63, 13.53], [2.8, 3.32, 14.09], [5.59, 9.45, 14.09], [1.33, 11.3, 14.71], [4.12, 5.17, 14.71], [5.59, 0.9, 15.33], [2.8, 7.02, 15.33], [1.4, 2.71, 15.89], [4.19, 8.84, 15.89], [5.59, 4.6, 16.58], [2.8, 10.72, 16.58], [4.26, 0.32, 17.2], [1.47, 6.45, 17.2], [2.8, 2.17, 17.82], [5.59, 8.3, 17.82], [4.19, 4.05, 18.5], [1.4, 10.18, 18.5], [2.8, 5.87, 19.06], [5.59, 12.0, 19.06], [1.33, 1.6, 19.69], [4.12, 7.72, 19.69], [5.59, 3.45, 20.31], [2.8, 9.57, 20.31], [1.4, 5.27, 20.87], [4.19, 11.39, 20.87], [5.59, 7.15, 21.55], [2.8, 1.02, 21.55], [4.26, 2.87, 22.17], [1.47, 9.0, 22.17], [2.8, 4.72, 22.79], [5.59, 10.85, 22.79], [4.19, 6.61, 23.48], [1.4, 0.48, 23.48], [2.8, 8.42, 24.04], [5.59, 2.3, 24.04], [1.33, 4.15, 24.66], [4.12, 10.27, 24.66], [5.59, 6.0, 25.28], [2.8, 12.13, 25.28], [1.4, 7.82, 25.84], [4.19, 1.69, 25.84], [0.08, 9.76, 26.43], [2.75, 3.54, 26.61], [4.28, 5.37, 27.19], [1.45, 11.61, 27.15], [2.86, 7.27, 27.71], [0.06, 1.3, 27.77], [4.2, 9.25, 28.26], [1.52, 3.02, 28.73], [2.86, 11.06, 28.96], [0.02, 4.78, 29.1], [1.26, 6.74, 29.48], [4.0, 0.78, 29.54], [0.08, 8.68, 29.98], [2.76, 2.38, 30.85], [1.57, 10.31, 30.78], [4.19, 4.3, 30.95], [2.99, 6.46, 31.04], [4.17, 8.75, 31.71], [5.5, 12.01, 30.95], [2.86, 1.11, 43.33], [1.46, 2.18, 42.8], [2.86, 11.49, 42.76], [2.86, 3.41, 42.33], [1.47, 1.77, 41.0], [2.86, 2.91, 40.49], [1.46, 12.1, 40.44], [1.47, 4.05, 39.93], [2.86, 2.4, 38.66], [1.46, 3.54, 38.12], [2.86, 0.47, 38.12], [2.86, 4.68, 37.58], [1.47, 3.02, 36.3], [2.87, 4.16, 35.74], [1.47, 1.11, 35.76], [1.46, 11.46, 35.2], [2.87, 3.66, 33.88], [1.48, 10.95, 33.33], [2.84, 1.72, 33.25], [2.89, 12.03, 32.77], [2.86, 7.24, 43.33], [1.46, 8.31, 42.8], [2.86, 5.37, 42.76], [2.86, 9.54, 42.33], [1.47, 7.9, 41.0], [2.86, 9.04, 40.49], [1.46, 5.97, 40.44], [1.47, 10.17, 39.93], [2.86, 8.52, 38.66], [1.46, 9.66, 38.12], [2.86, 6.6, 38.12], [2.86, 10.81, 37.59], [1.46, 9.16, 36.31], [2.85, 10.32, 35.76], [1.45, 7.23, 35.78], [1.46, 5.31, 35.24], [2.83, 9.8, 33.98], [1.45, 4.85, 33.43], [2.8, 7.85, 33.59], [2.82, 5.97, 32.96], [0.07, 1.11, 43.33], [4.26, 2.18, 42.8], [0.06, 11.49, 42.76], [0.07, 3.41, 42.33], [4.26, 1.77, 41.0], [0.07, 2.91, 40.49], [4.26, 12.1, 40.44], [4.26, 4.05, 39.93], [0.07, 2.4, 38.66], [4.26, 3.54, 38.12], [0.07, 0.47, 38.12], [0.07, 4.68, 37.58], [4.26, 3.02, 36.29], [0.06, 4.16, 35.75], [4.24, 1.11, 35.74], [4.25, 11.46, 35.2], [0.06, 3.67, 33.92], [4.24, 10.9, 33.38], [0.05, 1.74, 33.45], [0.04, 12.08, 32.87], [0.07, 7.24, 43.33], [4.26, 8.31, 42.8], [0.06, 5.37, 42.76], [0.07, 9.54, 42.33], [4.26, 7.9, 41.0], [0.07, 9.04, 40.49], [4.26, 5.97, 40.44], [4.26, 10.17, 39.93], [0.07, 8.52, 38.66], [4.26, 9.66, 38.12], [0.07, 6.6, 38.12], [0.07, 10.81, 37.59], [4.26, 9.16, 36.31], [0.07, 10.32, 35.75], [4.26, 7.22, 35.84], [4.26, 5.31, 35.23], [0.09, 9.8, 33.96], [4.29, 4.83, 33.32], [0.09, 7.85, 33.48], [0.11, 5.97, 32.87]], "largest_force_eV_per_A": 0.02}, "notes_on_the_results": {"known_limit": "Against measurements of liquid metals on crystals with a gap, this method's works of separation did worse than predicting no change. They are those of ideal, clean faces, and can be many times the measured ones, above all on diamond, SiC and nitrides. Our DFT code often warns that a k-mesh, which is shifted off Γ, lacks the crystal's symmetry. For 107 bulk crystals with that warning, the HSE06 gaps were within 0.1 eV of VASP's. Its effect on the slabs is untested. ", "warnings": ["ZnSiAs₂'s bare levels, and so the dipole, are those of its partly filled plane, and may be far from a real surface's. So may the line-up, where the crystals hardly bond.", "The joined cell has rearranged, moving an atom of Zn in ZnSiAs₂ by 3.9 Å, and another search could end elsewhere."]}, "run_times": ["structure search with the learned potential PET-MAD and D3 (160 atoms): 528 s on 16 vCPUs (AMD EPYC).", "r²SCAN+rVV10 potentials and edges of a bulk crystal in our DFT code (8 atoms): 8 s on 16 vCPUs (AMD EPYC).", "HSE06 band edges of a bulk crystal in our DFT code (8 atoms): 18 s on 16 vCPUs (Intel Xeon).", "r²SCAN+rVV10 relaxation of a slab in our DFT code, 3 runs (80 to 160 atoms): 153 to 1,176 s each on 16 vCPUs (Intel Xeon).", "r²SCAN+rVV10 single point of a slab in our DFT code (160 atoms): 436 s on 60 vCPUs (Intel Xeon).", "r²SCAN+rVV10 single point of a slab in our DFT code, 2 runs (80 atoms): 246 to 306 s each on 16 vCPUs (Intel Xeon)."]}